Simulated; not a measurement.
{"series": "Adsorption of Hf(OiPr)4 on Si(100)", "what_changes": "how the surface is ended", "about": "These values are gathered from the members' own records, and the series may have further members that aren't given here. A pair of members is compared in the methods that have both. The methods disagree on it if two put it in opposite orders, each by more than any stated margin, and it's otherwise too close to tell if one is within that margin. Signs are counted likewise. A percentage is null where the mean size is within the margin. Agreement between methods doesn't show that they're right.", "quantities": [{"quantity": "adsorption energy, in eV", "methods_and_checks": ["Plane-wave PAW DFT, with one adsorbate in a periodic slab's cell. A learned potential proposed the poses, r²SCAN+rVV10 relaxed the best, and the other functionals took its lowest structure, which they relaxed again on metals and left as it was elsewhere, so another form may be lower in them. Each value is for the lowest structure found in which the adsorbate stays whole, counted from the clean slab and the free adsorbate, and is negative for binding. A member that reacted in every start, or in effect in its lowest structure, is missing. Reactions weren't searched for and no barrier was calculated, so a member with no remark on a lower product may be only metastable too. Members can also differ in their cell, as each one's coverage shows, and unlike surfaces in their slab's thickness and in how fully they're ended."], "members": [{"member": "Si(100)-(2×1), with one Cl on each dimer atom", "note": "0.4 per nm²; no bond to the surface; counted from the monomer, though its vapour can be largely dimers; its class is unchecked against measurements", "r²SCAN+rVV10": -0.82, "rev-vdW-DF2": -0.72, "RPBE-D3": -0.71, "HSE06-D3": -0.83, "ωB97M-V": -0.91}, {"member": "Si(100)-(2×1), with one H on each dimer atom", "note": "0.4 per nm²; no bond to the surface; counted from the monomer, though its vapour can be largely dimers; its class is unchecked against measurements", "r²SCAN+rVV10": -0.75, "rev-vdW-DF2": -0.73, "RPBE-D3": -0.75, "HSE06-D3": -0.94, "ωB97M-V": -0.92}, {"member": "Si(100)-(2×1), with one OH and one H on each dimer, and every OH on the same side of the row", "note": "0.4 per nm²; Hf bonded to the surface's O at 2.35 Å, hydrogen-bonded; counted from a metastable form of the clean slab; counted from the monomer, though its vapour can be largely dimers; its class is unchecked against measurements", "r²SCAN+rVV10": -1.44, "rev-vdW-DF2": -1.29, "RPBE-D3": -1.16, "HSE06-D3": -1.46, "ωB97M-V": -1.5}], "agreement": {"margin": 0.05, "all methods": {"on_each_member's_sign": {"agree": 3, "disagree": 0}, "on_each_pair's_order": {"agree": 2, "disagree": 1}}, "rev-vdW-DF2 against r²SCAN+rVV10": {"on_each_member's_sign": {"agree": 3, "disagree": 0}, "on_each_pair's_order": {"agree": 2, "disagree": 0, "too_close_to_tell": 1}, "mean_difference": 0.09, "mean_absolute_difference_as_percent_of_the_mean_size": 9.0, "mean_absolute_difference_in_changes_between_members_as_percent_of_their_mean_size": 18.8}, "RPBE-D3 against r²SCAN+rVV10": {"on_each_member's_sign": {"agree": 3, "disagree": 0}, "on_each_pair's_order": {"agree": 2, "disagree": 0, "too_close_to_tell": 1}, "mean_difference": 0.13, "mean_absolute_difference_as_percent_of_the_mean_size": 13.0, "mean_absolute_difference_in_changes_between_members_as_percent_of_their_mean_size": 40.6}, "HSE06-D3 against r²SCAN+rVV10": {"on_each_member's_sign": {"agree": 3, "disagree": 0}, "on_each_pair's_order": {"agree": 2, "disagree": 1}, "mean_difference": -0.0733, "mean_absolute_difference_as_percent_of_the_mean_size": 7.3, "mean_absolute_difference_in_changes_between_members_as_percent_of_their_mean_size": 26.1}, "ωB97M-V against r²SCAN+rVV10": {"on_each_member's_sign": {"agree": 3, "disagree": 0}, "on_each_pair's_order": {"agree": 2, "disagree": 0, "too_close_to_tell": 1}, "mean_difference": -0.107, "mean_absolute_difference_as_percent_of_the_mean_size": 10.6, "mean_absolute_difference_in_changes_between_members_as_percent_of_their_mean_size": 15.9}}}]}